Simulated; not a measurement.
{"property": "nucleation of a metal on a surface: a small cluster, flat against heaped", "metal": "Ta", "atoms": 6, "substrate": "bare rutile TiO₂(110)", "series": ["Ta clusters on bare rutile TiO₂(110), by the number of atoms", "Clusters of 6 atoms on bare rutile TiO₂(110), by the metal", "Clusters of 6 Ta atoms, by the substrate"], "slab": "The slab was cut from the bulk crystal, with 3 trilayers, of which the lowest is held. Its back has split water, which stands in for the crystal below. Its cell has 126 atoms. Binding on this face swings with the number of layers. The slab's highest filled level lies in its lower half, about 0.3 eV inside the upper half's gap.", "method": "Plane-wave PAW DFT, with a dipole correction, a 2×2 k-mesh and 0.03 eV of Gaussian smearing, from which the energies are extrapolated to none. r²SCAN+rVV10 (cutoff 570 eV) chose the structures. PBEsol (510 eV) and rev-vdW-DF2 (510 eV) relaxed those again wherever they give a value, with no wider search. All are on r²SCAN+rVV10's lattice. HSE06+D3(BJ) (510 eV) gives single points on r²SCAN+rVV10's structures. In the DFT code each final energy had a search for lower electronic states with collinear spins, which doesn't try every magnetic order. There is no spin–orbit, zero-point or thermal term, and no vibrations were calculated. The free atom is in each method's lowest state, which needn't be the real atom's.", "search": "The learned potentials PET-MAD-S v1.6.0 and PET-OMat-S v1.0.0 (with D3) and a third one relaxed 490 random, grown and altered starts, and any that split or came within 4.3 Å of its periodic image was dropped. r²SCAN+rVV10 at 450 eV on a 1×1 k-mesh shifted off Γ began to relax 28 of their low structures, and went on with 8, of which 4 had the full settings. A potential also chose some of the relaxations' steps, but every structure here ends on DFT's own forces (at most 0.06 eV/Å, or 0.08 in the other relaxed methods).", "definitions": "A cluster is heaped if an atom sits on top of others, or stands over 1.2 Å above one and clearly further from the slab, so an upright one counts. Any other is called flat, and can be tilted, puckered or even three-dimensional. Either may be a saddle. One under which a bond of the slab has parted counts apart, as reacted. Reactions, alloying and defects weren't searched for. But for their difference, the energies are of the lower of flat and heaped, and a positive binding is a gain.", "known_errors": "This method missed our own marks against measurements. In r²SCAN+rVV10, dimers' binding on metals had a median error of 47% (0.09 eV; always guessing the measured median gives 34%), too strong in 6 of 14, with the right sign in 10 of 11 changes over 0.1 eV. Lone atoms' binding, nearly all on metals, had a median error of 26% (0.53 eV; always guessing the measured median gives 15%), too strong in 21 of 26, with the right sign in 48 of 62 changes over 0.1 eV. Whether the flat cluster of six is the lower gave the observed wetting in 50 of 59 pairs, and wrongly said 'wets' in 9 and 'does not wet' in 0, while guessing that metals alone are wetted gets 50. No nitride, silica or passivated face was among these. A search of twice the effort from another seed, on 25 random pairs of this sort, ended over 0.1 eV lower for 8 of 129 structures and as much higher for 1 (by at most 1.2 eV, or 11% of that one's binding against free atoms). It found 6 forms that the first hadn't, and missed 3. With a denser mesh (and a metal one layer thicker) or a wider sheet, the binding per atom of 12 clusters of four against free atoms moved by at most 0.09 eV (2%). Heaped less flat moved by at most 0.11 eV (10% of its mean size), but for one case whose new search missed the lowest heap, by 2.0 eV.", "doubts": ["Some of these results are doubtful; see the notes after them."], "energies_eV": {"heaped less flat, for the whole cluster (positive if flat is lower)": {"r²SCAN+rVV10": -1.98, "HSE06+D3(BJ)": -2.22}, "binding per atom, against lone adatoms": {"r²SCAN+rVV10": 1.21, "HSE06+D3(BJ)": 1.41}, "binding of the last atom, against a lone adatom": {"r²SCAN+rVV10": 0.84}, "energy per atom over the bulk metal": {"r²SCAN+rVV10": 1.59, "PBEsol": 1.52, "rev-vdW-DF2": 1.48}, "binding per atom, against free atoms": {"r²SCAN+rVV10": 6.72, "PBEsol": 7.41, "rev-vdW-DF2": 6.77, "HSE06+D3(BJ)": 6.54}, "binding against two clusters, of 4 and 2 atoms": {"r²SCAN+rVV10": 0.62, "PBEsol": 0.71, "rev-vdW-DF2": 0.65, "HSE06+D3(BJ)": 1.15}, "binding against two clusters, of 3 and 3 atoms": {"r²SCAN+rVV10": 2.84, "PBEsol": 2.89, "rev-vdW-DF2": 2.74}}, "agreement_on_the_sign": {"heaped less flat, for the whole cluster (positive if flat is lower)": "all 2 methods agree", "binding per atom, against lone adatoms": "all 2 methods agree"}, "changes_of_form": ["In PBEsol the flat cluster came too near its periodic image.", "In rev-vdW-DF2 the flat cluster reacted with the surface."], "reacted_over_the_lowest_intact_in_r²SCAN+rVV10_eV": -0.51, "structures_in_r²SCAN+rVV10": {"surface_cell_ang": [[10.97, 0.0], [3.31, 10.46]], "flat": {"shape": "planar", "raised_atoms": 0, "distances_between_neighbours_ang": [2.52, 2.59, 2.67, 2.74, 2.76, 2.76, 2.86, 3.04, 3.16], "each_atom's_nearest_in_the_slab_ang": ["O 2.00", "O 2.06, O 2.15", "O 2.05, O 2.08, O 2.28", "O 2.02, O 2.12, O 2.20", "O 2.05, O 2.06", "O 2.05, O 2.08"], "heights_over_the_clean_slab's_highest_atom_but_H_ang": [1.35, 0.83, 0.8, 0.71, 1.04, 0.69], "largest_move_of_a_slab_atom_but_H_ang": 0.43, "bader_charge_e": 4.8, "atoms'_Hirshfeld_moments_muB": [0.6, 0.1, 0.1, 0.4, 1.0, 0.7], "moment_of_the_cell_muB": 1.3, "work_function_eV": 3.83, "binding_within_the_cluster_lifted_off_and_frozen_eV": 20.29, "binding_of_that_frozen_cluster_to_the_slab_eV": 18.03, "distance_to_its_periodic_image_ang": 4.7, "atoms_from_its_middle_ang": ["Ta 0.32 -1.47 0.45", "Ta 2.25 0.17 -0.07", "Ta -0.30 1.45 -0.11", "Ta -2.50 -0.21 -0.19", "Ta 1.93 2.90 0.14", "Ta -1.69 -2.83 -0.21"], "nearest_slab_atoms_ang": ["O 1.28 -2.70 -0.80", "O -2.33 -0.23 -2.21", "O -0.08 1.42 -2.14", "O 2.54 3.32 -1.77", "O -0.91 -4.67 -0.69", "O 3.78 -1.05 -0.71", "O 0.18 3.59 -0.72", "O -2.22 1.90 -0.76", "O -1.05 -2.51 -2.17", "O -4.46 0.30 -0.82", "O 1.70 -0.40 -2.07", "O -3.29 -4.01 -1.80", "Ti 1.86 1.49 -2.30", "Ti -3.05 -2.05 -2.34", "Ti -0.34 -0.63 -2.04", "Ti -1.15 3.19 -2.20", "Ti -3.58 1.43 -2.28", "O 4.02 1.29 -2.05", "Ti 0.34 -4.01 -2.13", "Ti 1.18 4.91 -2.05", "Ti 2.75 -2.16 -2.18"]}, "heaped": {"shape": "three-dimensional", "raised_atoms": 1, "distances_between_neighbours_ang": [2.55, 2.56, 2.58, 2.72, 2.72, 2.79, 2.8, 2.83, 2.91, 2.91], "each_atom's_nearest_in_the_slab_ang": ["O 1.90", "O 2.04, O 2.08", "O 2.01, O 2.13, O 2.15", "O 2.01, O 2.12, O 2.15", "O 2.04, O 2.09", "Ti 3.33"], "heights_over_the_clean_slab's_highest_atom_but_H_ang": [1.63, 0.87, 0.68, 0.68, 0.87, 2.31], "largest_move_of_a_slab_atom_but_H_ang": 0.42, "bader_charge_e": 4.17, "atoms'_Hirshfeld_moments_muB": [0.0, 0.0, 0.0, 0.0, 0.0, 0.0], "moment_of_the_cell_muB": 2.6, "work_function_eV": 3.37, "binding_within_the_cluster_lifted_off_and_frozen_eV": 23.14, "binding_of_that_frozen_cluster_to_the_slab_eV": 17.17, "distance_to_its_periodic_image_ang": 6.5, "atoms_from_its_middle_ang": ["Ta 1.31 -1.78 0.46", "Ta 2.23 0.48 -0.30", "Ta 0.03 2.37 -0.49", "Ta -2.27 0.70 -0.49", "Ta -1.15 -1.98 -0.31", "Ta -0.15 0.20 1.13"], "nearest_slab_atoms_ang": ["O 1.89 -2.53 -1.19", "O -2.14 0.50 -2.49", "O 0.18 2.20 -2.49", "O 1.85 0.13 -2.27", "O -0.69 -1.70 -2.28", "O 3.97 -0.43 -0.99", "O -0.76 -3.91 -0.99", "O -4.26 1.10 -1.08", "O 0.26 4.40 -1.08", "O -1.99 2.74 -1.13", "Ti -0.14 0.22 -2.20", "Ti -0.99 3.93 -2.58", "Ti -3.42 2.15 -2.61", "Ti -2.77 -1.45 -2.58", "Ti 2.24 2.21 -2.58", "O -3.05 -3.32 -2.07", "O 4.12 1.93 -2.09", "Ti 0.54 -3.30 -2.43", "Ti 2.98 -1.52 -2.57"]}, "reacted": {"shape": "planar", "distances_between_neighbours_ang": [2.62, 2.68, 2.69, 2.79, 2.84, 2.85, 2.95, 3.05, 3.4], "each_atom's_nearest_in_the_slab_ang": ["O 1.96, O 2.05, O 2.14", "O 1.91, O 2.01, O 2.07", "O 2.00, O 2.09, O 2.12", "O 2.04", "O 1.99, O 2.01, O 2.05", "O 2.00, O 2.21"], "heights_over_the_clean_slab's_highest_atom_but_H_ang": [1.07, 0.75, 0.67, 1.22, 0.46, 0.84], "slab_bonds_parted": {"O–Ti": 3}, "largest_move_of_a_slab_atom_but_H_ang": 2.68, "bader_charge_e": 5.9, "atoms'_Hirshfeld_moments_muB": [0.0, 0.1, 0.0, 0.1, 0.5, 0.0], "moment_of_the_cell_muB": 4.5, "work_function_eV": 3.51, "distance_to_its_periodic_image_ang": 4.8, "atoms_from_its_middle_ang": ["Ta -0.55 0.67 0.23", "Ta -3.08 -0.58 -0.08", "Ta 1.23 -1.44 -0.17", "Ta 2.39 0.92 0.39", "Ta 1.18 3.11 -0.38", "Ta -1.15 -2.67 0.01"], "nearest_slab_atoms_ang": ["O -2.09 0.18 1.36", "O -0.74 2.69 -0.08", "O 1.08 -1.21 -2.15", "O -1.38 -3.04 -1.95", "O -5.00 -0.32 -0.61", "O 1.95 2.79 -2.20", "O 3.41 0.78 -1.37", "O 1.94 4.97 -0.77", "O -2.97 -0.88 -2.12", "O 0.82 -3.44 -0.63", "O 3.20 -1.88 -0.79", "O -0.43 0.95 -1.89", "Ti -0.96 -1.02 -1.96", "Ti 1.47 0.75 -2.12", "Ti 0.75 4.39 -2.70", "Ti -4.04 0.77 -2.39", "Ti 2.40 -2.87 -2.34", "Ti -0.09 -4.63 -1.95", "Ti -1.49 2.65 -1.92", "Ti -3.39 -2.87 -2.21"]}}, "states_in_HSE06+D3(BJ)": {"flat": {"moment_of_the_cell_muB": 0.5, "work_function_eV": 3.65}, "heaped": {"moment_of_the_cell_muB": 4.0, "work_function_eV": 3.18}, "clean slab": {"band_edges_from_the_vacuum_on_a_2x2_mesh_through_Gamma_eV": [-8.27, -4.88]}, "D3's_part_of_heaped_less_flat_which_can_jump_with_coordination_eV": 0.27}, "lone_adatom": {"binding_against_the_free_atom_eV": {"r²SCAN+rVV10": 5.5, "HSE06+D3(BJ)": 5.13}, "in_r²SCAN+rVV10": {"each_atom's_nearest_in_the_slab_ang": ["O 1.80, O 1.92, O 1.99"], "heights_over_the_clean_slab's_highest_atom_but_H_ang": [0.52], "largest_move_of_a_slab_atom_but_H_ang": 0.69, "bader_charge_e": 1.72, "atoms'_Hirshfeld_moments_muB": [0.9], "moment_of_the_cell_muB": 2.5, "work_function_eV": 4.43}}, "free_atom's_unpaired_electrons": {"r²SCAN+rVV10": 3.0, "PBEsol": 3.0, "rev-vdW-DF2": 3.0, "HSE06+D3(BJ)": 3.0}, "bulk_metal_cohesive_energy_eV": {"r²SCAN+rVV10": 8.3, "PBEsol": 8.93, "rev-vdW-DF2": 8.26}, "clean_slab_in_r²SCAN+rVV10": {"band_edges_from_the_vacuum_on_a_2x2_mesh_through_Gamma_eV": [-7.53, -5.3]}, "other_runs": "Those of the lone adatom, the clean slab and the other references are in this pair's record of two atoms, and each smaller cluster's in its own.", "notes_on_the_results": {"doubts": ["With 1, 2, 3, 4, 5 and 6 Ta a reacted structure lies lower in r²SCAN+rVV10, so the intact ones that the energies use are only metastable.", "The program questioned the state or energy of the lone adatom in HSE06+D3(BJ) (excitonic_instability, misaligned_moment), the flat cluster in HSE06+D3(BJ) (excitonic_instability, unconfirmed_state), the heaped cluster in PBEsol (unconfirmed_state) and the heaped cluster in HSE06+D3(BJ) (changed_filling, excitonic_instability, unconfirmed_state)."]}, "run_times": ["relaxations with a learned potential, and not DFT, 5 runs (132 atoms): 2 to 42 s each on one shared H100.", "search for a cluster's structures on the learned potential PET-MAD-S v1.6.0 (132 atoms): 1,271 s on 8 vCPUs (AMD EPYC).", "search for a cluster's structures on the learned potential PET-OMat-S v1.0.0 (132 atoms): 1,393 s on 8 vCPUs (AMD EPYC).", "r²SCAN+rVV10 points of a first look at a cluster, in the DFT code, 14 runs (132 atoms): 428 to 2,341 s each on 8 vCPUs (AMD EPYC, AMD EPYC 9755, Intel Xeon).", "r²SCAN+rVV10 points of a first look at a cluster (first steps chosen on PET-OMat-S v1.0.0, corrected to them), in the DFT code, 7 runs (132 atoms): 537 to 1,064 s each on 8 vCPUs (AMD EPYC, AMD EPYC 9755, Intel Xeon).", "r²SCAN+rVV10 points of a first look at a cluster (first steps chosen on PET-MAD-S v1.6.0, corrected to them), in the DFT code, 7 runs (132 atoms): 401 to 1,257 s each on 8 vCPUs (AMD EPYC, AMD EPYC 9755, Intel Xeon).", "r²SCAN+rVV10 points that relax a cluster (first steps chosen on PET-MAD-S v1.6.0, corrected to them), in the DFT code, 3 runs (132 atoms): 399 to 833 s each on 8 vCPUs (Intel Xeon).", "r²SCAN+rVV10 points that relax a cluster (first steps chosen on PET-OMat-S v1.0.0, corrected to them), in the DFT code, 3 runs (132 atoms): 507 to 1,590 s each on 8 vCPUs (Intel Xeon).", "r²SCAN+rVV10 points that relax a cluster, in the DFT code, 2 runs (132 atoms): 1,145 to 1,165 s each on 8 vCPUs (AMD EPYC, Intel Xeon).", "r²SCAN+rVV10 points that relax a cluster, with the search for lower states (first steps chosen on PET-MAD-S v1.6.0, corrected to them), in the DFT code (132 atoms): 2,989 s on 16 vCPUs (AMD EPYC).", "r²SCAN+rVV10 points that relax a cluster, with the search for lower states (first steps chosen on PET-OMat-S v1.0.0, corrected to them), in the DFT code, 2 runs (132 atoms): 2,958 to 3,181 s each on 16 vCPUs (Intel Xeon).", "r²SCAN+rVV10 points that relax a cluster, with the search for lower states, in the DFT code (132 atoms): 1,742 s on 16 vCPUs (AMD EPYC).", "PBEsol points that relax a cluster, with the search for lower states (first steps chosen on PET-MAD-S v1.6.0, corrected to them), in the DFT code (132 atoms): 1,089 s on 16 vCPUs (AMD EPYC).", "rev-vdW-DF2 points that relax a cluster, with the search for lower states (first steps chosen on PET-MAD-S v1.6.0, corrected to them), in the DFT code (132 atoms): 1,414 s on 16 vCPUs (AMD EPYC).", "rev-vdW-DF2 points that relax a cluster, with the search for lower states, in the DFT code, 2 runs (132 atoms): 567 to 3,478 s each on 16 vCPUs (Intel Xeon).", "HSE06+D3(BJ) single point of a cluster on its slab, with the search for lower states, in the DFT code, 2 runs (132 atoms): 262 to 533 s each on one H100.", "r²SCAN+rVV10 single points of a cluster lifted off its slab, with the search for lower states, in the DFT code, 2 runs (6 atoms): 1,256 to 3,670 s each on 8 vCPUs (AMD EPYC, Intel Xeon).", "PBEsol points that relax a cluster, with the search for lower states, in the DFT code (132 atoms): 2,311 s on 16 vCPUs (Intel Xeon)."]}